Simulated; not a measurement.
{"property": "nucleation of a metal on a surface: a small cluster, flat against heaped", "metal": "Bi", "atoms": 2, "substrate": "Ru(0001), with a quarter layer of O in hcp hollows (2×2)", "series": ["Bi clusters on Ru(0001), with a quarter layer of O in hcp hollows (2×2), by the number of atoms", "Clusters of 2 atoms on Ru(0001), with a quarter layer of O in hcp hollows (2×2), by the metal", "Clusters of 2 Bi atoms, by the substrate"], "slab": "The slab was cut from the bulk crystal, with 4 atomic layers. The lowest 2 are held at the bulk's places. Its cell has 68 atoms.", "method": "Plane-wave PAW DFT, with a dipole correction, a 3×3 k-mesh and 0.15 eV of Gaussian smearing, from which the energies are extrapolated to none. r²SCAN+rVV10 (cutoff 570 eV) chose the structures. RPBE (510 eV) and PBEsol (510 eV) relaxed those again wherever they give a value, with no wider search. All are on r²SCAN+rVV10's lattice. In the DFT code each final energy had a search for lower electronic states with collinear spins, which doesn't try every magnetic order. There is no spin–orbit, zero-point or thermal term, and no vibrations were calculated. The free atom is in each method's lowest state, which needn't be the real atom's.", "search": "The learned potentials PET-MAD-S v1.6.0 and PET-OMat-S v1.0.0 (with D3) and a third one relaxed 350 random, grown and altered starts, and any that split or came within 4.3 Å of its periodic image was dropped. r²SCAN+rVV10 at 450 eV on a 2×2 k-mesh shifted off Γ began to relax 11 of their low structures, and went on with 6, of which 4 had the full settings. A potential also chose some of the relaxations' steps, but every structure here ends on DFT's own forces (at most 0.06 eV/Å, or 0.08 in the other relaxed methods).", "definitions": "A cluster is heaped if an atom sits on top of others, or stands over 1.2 Å above one and clearly further from the slab, so an upright one counts. Any other is called flat, and can be tilted, puckered or even three-dimensional. Either may be a saddle. One under which a bond of the slab has parted counts apart, as reacted. Reactions, alloying and defects weren't searched for. But for their difference, the energies are of the lower of flat and heaped, and a positive binding is a gain.", "known_errors": "This method missed our own marks against measurements. In r²SCAN+rVV10, dimers' binding on metals had a median error of 47% (0.09 eV; always guessing the measured median gives 34%), too strong in 6 of 14, with the right sign in 10 of 11 changes over 0.1 eV. Lone atoms' binding, nearly all on metals, had a median error of 26% (0.53 eV; always guessing the measured median gives 15%), too strong in 21 of 26, with the right sign in 48 of 62 changes over 0.1 eV. Whether the flat cluster of six is the lower gave the observed wetting in 50 of 59 pairs, and wrongly said 'wets' in 9 and 'does not wet' in 0, while guessing that metals alone are wetted gets 50. No nitride, silica or passivated face was among these. A search of twice the effort from another seed, on 25 random pairs of this sort, ended over 0.1 eV lower for 8 of 129 structures and as much higher for 1 (by at most 1.2 eV, or 11% of that one's binding against free atoms). It found 6 forms that the first hadn't, and missed 3. With a denser mesh (and a metal one layer thicker) or a wider sheet, the binding per atom of 12 clusters of four against free atoms moved by at most 0.09 eV (2%). Heaped less flat moved by at most 0.11 eV (10% of its mean size), but for one case whose new search missed the lowest heap, by 2.0 eV.", "doubts": ["Some of these results are doubtful; see the notes after them."], "energies_eV": {"heaped less flat, for the whole cluster (positive if flat is lower)": {"r²SCAN+rVV10": 3.07, "RPBE": 2.5, "PBEsol": 3.21}, "binding per atom, against lone adatoms": {"r²SCAN+rVV10": -0.12, "RPBE": -0.15, "PBEsol": -0.1}, "binding of the last atom, against a lone adatom": {"r²SCAN+rVV10": -0.25, "RPBE": -0.29, "PBEsol": -0.2}, "binding per atom, against free atoms": {"r²SCAN+rVV10": 3.61, "RPBE": 2.86, "PBEsol": 3.96}}, "agreement_on_the_sign": {"heaped less flat, for the whole cluster (positive if flat is lower)": "all 3 methods agree", "binding per atom, against lone adatoms": "all 3 methods agree"}, "structures_in_r²SCAN+rVV10": {"surface_cell_ang": [[10.79, 0.0], [-5.39, 9.34]], "flat": {"shape": "a line", "raised_atoms": 0, "distances_between_neighbours_ang": [3.21], "each_atom's_nearest_in_the_slab_ang": ["Ru 2.69, Ru 2.70, Ru 2.92, O 3.06, O 3.09", "Ru 2.69, Ru 2.70, Ru 2.93, O 3.06"], "heights_over_the_clean_slab's_highest_atom_but_H_ang": [1.18, 1.18], "largest_move_of_a_slab_atom_but_H_ang": 0.17, "bader_charge_e": 0.71, "atoms'_Hirshfeld_moments_muB": [0.0, 0.0], "moment_of_the_cell_muB": 0.0, "work_function_eV": 4.54, "binding_within_the_cluster_lifted_off_and_frozen_eV": 1.53, "binding_of_that_frozen_cluster_to_the_slab_eV": 5.68, "distance_to_its_periodic_image_ang": 7.6, "atoms_from_its_middle_ang": ["Bi -1.61 0.00 0.00", "Bi 1.61 0.00 0.00"], "nearest_slab_atoms_ang": ["Ru 2.72 -0.87 -2.28", "Ru -2.73 -0.87 -2.28", "Ru 1.40 1.45 -2.27", "Ru -1.41 1.45 -2.27", "Ru 0.00 -0.90 -2.27", "O -2.74 -2.60 -1.15", "O 2.73 -2.60 -1.15", "O -0.01 2.39 -1.13"]}, "heaped": {"shape": "a line", "raised_atoms": 1, "distances_between_neighbours_ang": [2.83], "each_atom's_nearest_in_the_slab_ang": ["O 5.09", "Ru 2.71, Ru 2.71, Ru 2.71"], "heights_over_the_clean_slab's_highest_atom_but_H_ang": [3.97, 1.14], "largest_move_of_a_slab_atom_but_H_ang": 0.12, "bader_charge_e": 0.3, "atoms'_Hirshfeld_moments_muB": [1.5, -0.1], "moment_of_the_cell_muB": 3.6, "work_function_eV": 4.23, "binding_within_the_cluster_lifted_off_and_frozen_eV": 2.13, "binding_of_that_frozen_cluster_to_the_slab_eV": 2.01, "distance_to_its_periodic_image_ang": 10.8, "atoms_from_its_middle_ang": ["Bi 0.02 0.00 1.42", "Bi -0.02 0.00 -1.42"], "nearest_slab_atoms_ang": ["Ru -1.34 0.77 -3.66", "Ru -0.02 -1.53 -3.66", "Ru 1.31 0.77 -3.66"]}}, "lone_adatom": {"binding_against_the_free_atom_eV": {"r²SCAN+rVV10": 3.73, "RPBE": 3.01, "PBEsol": 4.06}, "in_r²SCAN+rVV10": {"each_atom's_nearest_in_the_slab_ang": ["Ru 2.71, Ru 2.71, Ru 2.71"], "heights_over_the_clean_slab's_highest_atom_but_H_ang": [1.15], "largest_move_of_a_slab_atom_but_H_ang": 0.11, "bader_charge_e": 0.38, "atoms'_Hirshfeld_moments_muB": [0.0], "moment_of_the_cell_muB": 0.0, "work_function_eV": 4.83}}, "free_atom's_unpaired_electrons": {"r²SCAN+rVV10": 3.0, "RPBE": 3.0, "PBEsol": 3.0}, "clean_slab_in_r²SCAN+rVV10": {"work_function_eV": 5.3}, "notes_on_the_results": {"doubts": ["The clean slab is magnetic in r²SCAN+rVV10, which may be an artefact, and the energies there include whatever of that magnetism the metal quenches."]}, "run_times": ["relaxations with a learned potential, and not DFT, 6 runs (69 to 70 atoms): 1 to 9 s each on one shared H100.", "search for a cluster's structures on the learned potential PET-MAD-S v1.6.0, 2 runs (69 to 70 atoms): 250 to 369 s each on 8 vCPUs (AMD EPYC, Intel Xeon).", "search for a cluster's structures on the learned potential PET-OMat-S v1.0.0, 2 runs (69 to 70 atoms): 84 to 252 s each on 8 vCPUs (AMD EPYC, Intel Xeon).", "r²SCAN+rVV10 points of a first look at a cluster, in the DFT code, 12 runs (69 to 70 atoms): 121 to 485 s each on 8 vCPUs (AMD EPYC, AMD EPYC 9755, Intel Xeon).", "r²SCAN+rVV10 points of a first look at a cluster (first steps chosen on PET-MAD-S v1.6.0, corrected to them), in the DFT code, 2 runs (70 atoms): 183 to 189 s each on 8 vCPUs (AMD EPYC 9755).", "r²SCAN+rVV10 points of a first look at a cluster (first steps chosen on PET-OMat-S v1.0.0, corrected to them), in the DFT code, 9 runs (69 to 70 atoms): 113 to 318 s each on 8 vCPUs (AMD EPYC, AMD EPYC 9755).", "r²SCAN+rVV10 points that relax a cluster, with the search for lower states (first steps chosen on PET-MAD-S v1.6.0, corrected to them), in the DFT code, 2 runs (70 atoms): 1,666 to 2,996 s each on 16 vCPUs (AMD EPYC).", "r²SCAN+rVV10 points that relax a cluster, with the search for lower states (first steps chosen on PET-OMat-S v1.0.0, corrected to them), in the DFT code (70 atoms): 4,879 s on 16 vCPUs (AMD EPYC 9755).", "r²SCAN+rVV10 points that relax a cluster, with the search for lower states, in the DFT code, 4 runs (69 to 70 atoms): 2,270 to 3,170 s each on 16 vCPUs (AMD EPYC, Intel Xeon, Intel Xeon 6975P-C).", "RPBE points that relax a cluster, with the search for lower states (first steps chosen on PET-MAD-S v1.6.0, corrected to them), in the DFT code, 2 runs (70 atoms): 701 to 808 s each on 16 vCPUs (AMD EPYC 9755, Intel Xeon 6975P-C).", "PBEsol points that relax a cluster, with the search for lower states (first steps chosen on PET-MAD-S v1.6.0, corrected to them), in the DFT code, 2 runs (70 atoms): 340 to 637 s each on 16 vCPUs (AMD EPYC, Intel Xeon).", "r²SCAN+rVV10 single points of a cluster lifted off its slab, with the search for lower states, in the DFT code, 2 runs (2 atoms): 99 to 110 s each on 8 vCPUs (AMD EPYC 9755, Intel Xeon).", "r²SCAN+rVV10 relaxation of a clean slab (68 atoms): 922 s on 16 vCPUs (AMD EPYC).", "test of whether clusters break a slab's bonds, on the learned potential PET-MAD-S v1.6.0 (72 atoms): 90 s on 4 vCPUs (Intel Xeon).", "test of whether clusters break a slab's bonds, on the learned potential PET-OMat-S v1.0.0 (72 atoms): 55 s on 4 vCPUs (Intel Xeon).", "drawing of a cluster's random starts, 14 runs (69 to 74 atoms): 2 to 6 s each on 4 vCPUs (AMD EPYC, Intel Xeon).", "r²SCAN+rVV10 points that relax a cluster (first steps chosen on PET-OMat-S v1.0.0, corrected to them), in the DFT code, 2 runs (69 atoms): 114 to 184 s each on 8 vCPUs (AMD EPYC 9755, Intel Xeon).", "RPBE relaxation of a clean slab, 2 runs (68 atoms): 31 to 399 s each on 16 vCPUs (AMD EPYC).", "RPBE points that relax a cluster, with the search for lower states, in the DFT code, 2 runs (69 atoms): 425 to 432 s each on 16 vCPUs (AMD EPYC, Intel Xeon).", "PBEsol relaxation of a clean slab, 2 runs (68 atoms): 29 to 449 s each on 16 vCPUs (AMD EPYC).", "PBEsol points that relax a cluster, with the search for lower states, in the DFT code, 2 runs (69 atoms): 429 to 555 s each on 16 vCPUs (AMD EPYC 9755, Intel Xeon).", "r²SCAN+rVV10 single point of a clean slab, with the search for lower states, in the DFT code (68 atoms): 1,071 s on 16 vCPUs (AMD EPYC).", "r²SCAN+rVV10 states of a free atom in the DFT code (1 atoms): 66 s on 8 vCPUs (AMD EPYC).", "RPBE single point of a clean slab, with the search for lower states, in the DFT code (68 atoms): 249 s on 16 vCPUs (AMD EPYC).", "RPBE states of a free atom in the DFT code (1 atoms): 24 s on 8 vCPUs (AMD EPYC).", "PBEsol single point of a clean slab, with the search for lower states, in the DFT code (68 atoms): 247 s on 16 vCPUs (AMD EPYC).", "PBEsol states of a free atom in the DFT code (1 atoms): 16 s on 8 vCPUs (AMD EPYC)."]}